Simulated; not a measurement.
{"material": "P6₃/mmc Zr₂N₂S(0001) on P6₃/mmc WS₂(0001)", "family": "junctions of semiconductors and insulators", "design": {"substrate": "WS2", "film": "Zr2N2S", "fit": 1}, "method": "One abrupt interface between two stoichiometric slabs in vacuum, at 0 K, with the film strained to the substrate. Indices are on the axes of each space group's standard setting. Each crystal was relaxed beforehand in r²SCAN+rVV10 in VASP. The learned potential PET-MAD ranked its faces and endings, and with D3 chose the arrangement, and but for magnetic metals and some other magnets set the film's thinning and inner displacements and each slab's far face, which DFT holds as they are. r²SCAN+rVV10 in our DFT code (PAW, 480 eV, dipole correction) relaxed up to 6 Å on each side of the interface, and the same atoms of each slab alone, for up to three pairs of endings. The values are those of the pair with the highest work of separation less the cost of its two cuts, which is the potential's less what the bare slabs gain in DFT. Band edges are those of the unstrained bulk crystals in HSE06, plus any spin–orbit shift from r²SCAN in VASP, lined up by the atoms' potentials in each slab's middle, and followed to the interface along any field there.", "check_against_measurements": {"summary": "The valence offsets were compared with published measurements on 103 pairs, whatever face was measured, and the conduction offsets on 40, many of them derived from measured gaps. They were 0.91 and 0.93 eV off (root mean square). Half of the valence offsets were within 0.38 eV, but 19 missed by over 1 eV, and the worst by 3.9 eV. Sorted afterwards, those with a face that is said to be made neutral by a partly filled plane, or with a warning of a field, did no better than predicting no change, and those with a gap of over 6 eV were about 1.2 eV off. The work and the dipole are unchecked. About a fifth of the library was added after this comparison: most of its magnets, ordered alloys and semimetals, every crystal of over 24 atoms, and those with Pr, Nd or a noble gas.", "properties": {"valence offset": {"bar": "missed, with a mean error in a change of 0.92 eV, against a bar of 0.35 and 1.76 for predicting no change", "least_change_taken_as_resolved": "0.95 eV"}, "conduction offset": {"bar": "missed, with a mean error in a change of 0.70 eV, against a bar of 0.35 and 1.42 for predicting no change", "least_change_taken_as_resolved": "0.95 eV"}}}, "warnings": ["Nothing tests how far the two crystals would react in time, or whether this interface could be grown. Other faces, endings or oxygen contents can give very different values."], "substrate": {"formula": "WS2", "space_group": "P6_3/mmc", "lattice_lengths_A": [3.167, 3.167, 12.419], "face": "(0001)", "cells_in_the_ending": 1, "outer_planes_before_relaxing": "S, W at 1.6 Å", "on_the_relaxed_bare_face": "each element's outermost atom lies at a depth of 0.0 Å for S and 1.6 Å for W", "hse06_gap_eV": 1.5, "r2scan_rvv10_gap_without_spin_orbit_coupling_eV": 1.11, "spin_orbit_coupling_included": true, "bare_ionisation_energy_eV": 5.46, "bare_electron_affinity_eV": 3.95}, "film": {"formula": "Zr2N2S", "space_group": "P6_3/mmc", "lattice_lengths_A": [3.612, 3.612, 12.842], "face": "(0001)", "cells_in_the_ending": 1, "outer_planes_before_relaxing": "N, Zr at 0.4 Å, S at 2.3 Å", "on_the_relaxed_bare_face": "each element's outermost atom lies at a depth of 0.0 Å for N, 0.5 Å for Zr and 2.4 Å for S", "note": "The lattice lengths are the unstrained crystal's, and the bare levels the strained film's.", "hse06_gap_eV": 1.43, "r2scan_rvv10_gap_without_spin_orbit_coupling_eV": 0.88, "spin_orbit_coupling_included": true, "bare_ionisation_energy_eV": 5.71, "bare_electron_affinity_eV": 4.28}, "fit": "3 cells of Zr₂N₂S(0001) on 4 of WS₂(0001), with [01-10] along [11-20], in 34.8 Å² and 108 atoms; the film is strained by +1.3% and +1.3% in the plane and −0.8% along its normal", "values": {"valence_offset_eV": -0.23, "conduction_offset_eV": -0.3, "work_of_separation_J_per_m2": 0.36, "shortest_distance_across_A": 3.17, "interface_dipole_eV": 0.02, "alignment": "staggered (type II), with the lower conduction edge in Zr₂N₂S and the higher valence edge in WS₂"}, "standard_errors": {}, "definitions": {"valence_offset_eV": "The film's valence edge less the substrate's.", "conduction_offset_eV": "The film's conduction edge less the substrate's.", "work_of_separation_J_per_m2": "The energy to part the interface into two relaxed slabs, with the film still strained.", "shortest_distance_across_A": "The shortest distance between an atom of the substrate and one of the film.", "interface_dipole_eV": "How far joining raises the film's levels against the substrate's, from where a common vacuum level puts them."}, "search": ["the learned potential PET-MAD, with D3's dispersion, relaxed 32 placings, and has a work of separation of 0.49 J/m² for this one", "WS₂ ends, before relaxing and in one cell of its face, in S, W at 1.6 Å", "Zr₂N₂S ends, before relaxing and in one cell of its face, in N, Zr at 0.4 Å, S at 2.3 Å"], "other_endings": [], "bonding": "shortest distance across 3.17 Å (N–S, the film's atom first); contacts within 1.17 times their covalent radii and 0.7 Å of both atoms' shortest: none", "structure": {"cell_A": [[6.335, 0.0, 0.0], [-3.167, 5.486, 0.0], [0.0, 0.0, 61.44]], "symbols": "S W S S W S S W S S W S S W S S W S S W S S W S S W S S W S S W S S W S S W S S W S S W S S W S N Zr S Zr N N Zr S Zr N N Zr S Zr N N Zr S Zr N N Zr S Zr N N Zr S Zr N N Zr S Zr N N Zr S Zr N N Zr S Zr N N Zr S Zr N N Zr S Zr N N Zr S Zr N", "substrate_atoms": 48, "positions_from_the_learned_potential_A": [[1.58, 0.91, 6.54], [-0.0, 1.83, 8.1], [1.58, 0.91, 9.66], [-0.0, 1.83, 12.71], [1.58, 0.91, 14.27], [-0.0, 1.83, 15.84], [1.58, 0.91, 18.92], [-0.0, 1.83, 20.48], [1.58, 0.91, 22.04], [-0.02, 1.83, 25.1], [1.56, 0.91, 26.67], [-0.02, 1.83, 28.25], [0.0, 3.66, 6.54], [-1.58, 4.57, 8.1], [0.0, 3.66, 9.66], [-1.58, 4.57, 12.71], [-0.0, 3.66, 14.27], [-1.58, 4.57, 15.84], [-0.0, 3.66, 18.92], [-1.58, 4.57, 20.48], [-0.0, 3.66, 22.04], [-1.59, 4.57, 25.1], [-0.01, 3.65, 26.67], [-1.59, 4.56, 28.22], [4.75, 0.91, 6.54], [3.17, 1.83, 8.1], [4.75, 0.91, 9.66], [3.17, 1.83, 12.71], [4.75, 0.91, 14.27], [3.17, 1.83, 15.84], [4.75, 0.91, 18.92], [3.17, 1.83, 20.48], [4.75, 0.91, 22.04], [3.15, 1.83, 25.1], [4.74, 0.92, 26.67], [3.14, 1.83, 28.22], [3.17, 3.66, 6.54], [1.58, 4.57, 8.1], [3.17, 3.66, 9.66], [1.58, 4.57, 12.71], [3.17, 3.66, 14.27], [1.58, 4.57, 15.84], [3.17, 3.66, 18.92], [1.58, 4.57, 20.48], [3.17, 3.66, 22.04], [1.57, 4.58, 25.1], [3.15, 3.66, 26.66], [1.57, 4.58, 28.22], [-0.07, 1.83, 54.9], [-2.18, 5.48, 54.39], [2.04, 1.82, 52.52], [-2.18, 5.48, 50.64], [-0.07, 1.82, 50.22], [-2.18, 5.48, 48.48], [-0.07, 1.82, 48.05], [2.04, 1.82, 46.17], [-0.07, 1.82, 44.28], [-2.18, 5.48, 43.85], [-0.07, 1.82, 42.11], [-2.18, 5.48, 41.68], [2.04, 1.82, 39.8], [-2.18, 5.48, 37.91], [-0.07, 1.82, 37.48], [-2.18, 5.48, 35.75], [-0.07, 1.83, 35.33], [2.04, 1.82, 33.44], [-0.07, 1.83, 31.56], [0.99, 0.0, 31.12], [3.09, 3.65, 54.9], [4.15, 1.82, 54.39], [-1.13, 3.65, 52.52], [4.15, 1.82, 50.64], [3.1, 3.65, 50.22], [4.15, 1.82, 48.48], [3.1, 3.65, 48.05], [-1.13, 3.65, 46.17], [3.1, 3.65, 44.28], [4.15, 1.82, 43.85], [3.1, 3.65, 42.11], [4.15, 1.82, 41.68], [-1.13, 3.65, 39.8], [4.15, 1.82, 37.91], [3.1, 3.65, 37.48], [4.15, 1.82, 35.75], [3.1, 3.66, 35.33], [-1.12, 3.65, 33.44], [3.1, 3.66, 31.6], [4.16, 1.83, 31.12], [-0.07, 5.48, 54.9], [0.98, 3.65, 54.39], [2.04, 5.48, 52.52], [0.98, 3.65, 50.64], [-0.07, 5.48, 50.22], [0.99, 3.65, 48.48], [-0.07, 5.48, 48.05], [2.04, 5.48, 46.17], [-0.07, 5.48, 44.28], [0.98, 3.65, 43.85], [-0.07, 5.48, 42.11], [0.98, 3.65, 41.68], [2.04, 5.48, 39.8], [0.99, 3.65, 37.91], [-0.07, 5.48, 37.48], [0.99, 3.65, 35.75], [-0.07, 5.48, 35.33], [2.04, 5.48, 33.44], [3.1, 0.0, 31.6], [0.99, 3.66, 31.12]], "relaxed_positions_A": [[1.58, 0.91, 6.54], [-0.0, 1.83, 8.1], [1.58, 0.91, 9.66], [0.0, 1.83, 12.71], [1.58, 0.91, 14.27], [0.0, 1.83, 15.84], [1.58, 0.91, 18.92], [0.0, 1.83, 20.48], [1.58, 0.91, 22.04], [-0.01, 1.83, 25.08], [1.57, 0.91, 26.64], [-0.01, 1.83, 28.22], [0.0, 3.66, 6.54], [-1.58, 4.57, 8.1], [0.0, 3.66, 9.66], [-1.58, 4.57, 12.71], [0.0, 3.66, 14.27], [-1.58, 4.57, 15.84], [0.0, 3.66, 18.92], [-1.58, 4.57, 20.48], [0.0, 3.66, 22.04], [-1.59, 4.57, 25.08], [-0.0, 3.66, 26.64], [-1.58, 4.56, 28.2], [4.75, 0.91, 6.54], [3.17, 1.83, 8.1], [4.75, 0.91, 9.66], [3.17, 1.83, 12.71], [4.75, 0.91, 14.27], [3.17, 1.83, 15.84], [4.75, 0.91, 18.92], [3.17, 1.83, 20.48], [4.75, 0.91, 22.04], [3.15, 1.83, 25.08], [4.74, 0.92, 26.64], [3.14, 1.83, 28.2], [3.17, 3.66, 6.54], [1.58, 4.57, 8.1], [3.17, 3.66, 9.66], [1.58, 4.57, 12.71], [3.17, 3.66, 14.27], [1.58, 4.57, 15.84], [3.17, 3.66, 18.92], [1.58, 4.57, 20.48], [3.17, 3.66, 22.04], [1.58, 4.58, 25.08], [3.16, 3.66, 26.64], [1.58, 4.59, 28.2], [-0.07, 1.83, 55.0], [-2.18, 5.48, 54.49], [2.04, 1.82, 52.62], [-2.18, 5.48, 50.73], [-0.07, 1.83, 50.32], [-2.18, 5.48, 48.58], [-0.07, 1.83, 48.15], [2.04, 1.83, 46.26], [-0.07, 1.83, 44.38], [-2.18, 5.48, 43.95], [-0.07, 1.82, 42.21], [-2.18, 5.48, 41.78], [2.04, 1.82, 39.89], [-2.18, 5.48, 38.01], [-0.07, 1.83, 37.58], [-2.18, 5.48, 35.85], [-0.07, 1.83, 35.42], [2.04, 1.83, 33.54], [-0.07, 1.83, 31.65], [0.99, -0.01, 31.19], [3.1, 3.66, 55.0], [4.15, 1.82, 54.49], [-1.13, 3.65, 52.62], [4.15, 1.83, 50.73], [3.1, 3.66, 50.32], [4.16, 1.83, 48.58], [3.1, 3.65, 48.15], [-1.12, 3.65, 46.26], [3.1, 3.65, 44.38], [4.15, 1.82, 43.95], [3.1, 3.65, 42.21], [4.15, 1.82, 41.78], [-1.13, 3.65, 39.89], [4.15, 1.83, 38.01], [3.1, 3.66, 37.58], [4.15, 1.83, 35.85], [3.1, 3.65, 35.42], [-1.12, 3.65, 33.54], [3.1, 3.66, 31.7], [4.15, 1.83, 31.2], [-0.07, 5.48, 55.0], [0.99, 3.65, 54.49], [2.04, 5.48, 52.62], [0.98, 3.65, 50.73], [-0.07, 5.48, 50.32], [0.99, 3.66, 48.58], [-0.07, 5.48, 48.15], [2.04, 5.48, 46.26], [-0.07, 5.48, 44.38], [0.99, 3.65, 43.95], [-0.07, 5.48, 42.21], [0.99, 3.65, 41.78], [2.04, 5.48, 39.89], [0.99, 3.65, 38.01], [-0.07, 5.48, 37.58], [0.99, 3.66, 35.85], [-0.07, 5.48, 35.42], [2.04, 5.49, 33.54], [3.1, -0.0, 31.69], [0.99, 3.66, 31.19]], "largest_force_eV_per_A": 0.022}, "run_times": ["structure search with the learned potential PET-MAD and D3 (108 atoms): 166 s on 16 vCPUs (AMD EPYC).", "r²SCAN+rVV10 potentials and edges of a bulk crystal in our DFT code, 2 runs (6 to 10 atoms): 7 to 8 s each on 16 vCPUs (AMD EPYC).", "HSE06 band edges of a bulk crystal in our DFT code, 2 runs (6 to 10 atoms): 9 to 10 s each on 16 vCPUs (AMD EPYC).", "r²SCAN+rVV10 relaxation of a slab in our DFT code, 3 runs (48 to 108 atoms): 26 to 354 s each on 16 vCPUs (AMD EPYC).", "r²SCAN+rVV10 single point of a slab in our DFT code, 3 runs (48 to 108 atoms): 17 to 84 s each on 16 vCPUs (AMD EPYC)."]}